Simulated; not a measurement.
{"series": "Ir in conducting borides, oxides and phosphides, on a non-metal's site", "what_changes": "the host", "about": "These values are gathered from the members' own records, and the series may have further members that aren't given here. A pair of members is compared in the methods that have both. The methods disagree on it if two put it in opposite orders, each by more than any stated margin, and it's otherwise too close to tell if one is within that margin. Signs are counted likewise. A percentage is null where the mean size is within the margin. Agreement between methods doesn't show that they're right.", "quantities": [{"quantity": "the solution energy from the guest's element, with the replaced atom going to its own pure element, in eV", "methods_and_checks": [{"for": ["TiB₂ (B site)", "ZrB₂ (B site)", "NbB₂ (B site)", "MoP (P site)", "HfB₂ (B site)"], "about": "Calculated in the DFT code at 0 K, at r²SCAN's structures, which began from a learned potential's search. The other methods are single points. These solution energies haven't been checked against measurements."}, {"for": ["RuO₂ (O site)"], "about": "The other methods are single points. These solution energies haven't been checked against measurements."}], "members": [{"member": "TiB₂ (B site)", "note": "Its own record lists a doubt.", "r²SCAN": 6.27, "PBEsol": 6.59, "RPBE": 6.07, "optB86b-vdW": 6.36}, {"member": "ZrB₂ (B site)", "note": "Its own record lists a doubt.", "r²SCAN": 4.36, "PBEsol": 4.72, "RPBE": 4.36, "optB86b-vdW": 4.57}, {"member": "NbB₂ (B site)", "note": "Its own record lists a doubt.", "r²SCAN": 2.06, "PBEsol": 2.47, "RPBE": 2.15, "optB86b-vdW": 2.29}, {"member": "MoP (P site)", "r²SCAN": 4.01, "PBEsol": 4.16, "RPBE": 3.67, "optB86b-vdW": 3.87}, {"member": "RuO₂ (O site)"}, {"member": "HfB₂ (B site)", "note": "Its own record lists a doubt.", "r²SCAN": 4.76, "PBEsol": 5.07, "RPBE": 4.57, "optB86b-vdW": 4.89}]}]}